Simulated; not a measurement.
{"material": "Pmn2₁ Cu₂MgSiSe₄(010) on P-3m1 CaZn₂As₂(10-11)", "family": "junctions of semiconductors and insulators", "design": {"substrate": "CaZn2As2", "film": "Cu2MgSiSe4", "fit": 1}, "method": "One abrupt interface between two stoichiometric slabs in vacuum, at 0 K, with the film strained to the substrate. Indices are on the axes of each space group's standard setting. Each crystal was relaxed beforehand in r²SCAN+rVV10 in VASP. The learned potential PET-MAD ranked its faces and endings, and with D3 chose the arrangement, and but for magnetic metals and some other magnets set the film's thinning and inner displacements and each slab's far face, which DFT holds as they are. r²SCAN+rVV10 in our DFT code (PAW, 480 eV, dipole correction) relaxed up to 6 Å on each side of the interface, and the same atoms of each slab alone, for up to three pairs of endings. The values are those of the pair with the highest work of separation less the cost of its two cuts, which is the potential's less what the bare slabs gain in DFT. Band edges are those of the unstrained bulk crystals in HSE06, plus any spin–orbit shift from r²SCAN in VASP, lined up by the atoms' potentials in each slab's middle, and followed to the interface along any field there.", "check_against_measurements": {"summary": "The valence offsets were compared with published measurements on 103 pairs, whatever face was measured, and the conduction offsets on 40, many of them derived from measured gaps. They were 0.91 and 0.93 eV off (root mean square). Half of the valence offsets were within 0.38 eV, but 19 missed by over 1 eV, and the worst by 3.9 eV. Sorted afterwards, those with a face that is said to be made neutral by a partly filled plane, or with a warning of a field, did no better than predicting no change, and those with a gap of over 6 eV were about 1.2 eV off. The work and the dipole are unchecked. About a fifth of the library was added after this comparison: most of its magnets, ordered alloys and semimetals, every crystal of over 24 atoms, and those with Pr, Nd or a noble gas.", "properties": {"valence offset": {"bar": "missed, with a mean error in a change of 0.92 eV, against a bar of 0.35 and 1.76 for predicting no change", "least_change_taken_as_resolved": "0.95 eV"}, "conduction offset": {"bar": "missed, with a mean error in a change of 0.70 eV, against a bar of 0.35 and 1.42 for predicting no change", "least_change_taken_as_resolved": "0.95 eV"}}}, "warnings": ["Nothing tests how far the two crystals would react in time, or whether this interface could be grown. Other faces, endings or oxygen contents can give very different values."], "caution": "Some of these results are doubtful; see the notes after them.", "substrate": {"formula": "CaZn2As2", "space_group": "P-3m1", "lattice_lengths_A": [4.134, 4.134, 6.963], "face": "(10-11)", "cells_in_the_ending": 1, "outer_planes_before_relaxing": "Zn, CaAs at 0.8 Å, As at 1.2 Å, Zn at 1.9 Å", "on_the_relaxed_bare_face": "each element's outermost atom lies at a depth of 0.0 Å for Zn, 0.1 Å for As and 0.4 Å for Ca", "hse06_gap_eV": 1.21, "r2scan_rvv10_gap_without_spin_orbit_coupling_eV": 0.89, "spin_orbit_coupling_included": true, "bare_ionisation_energy_eV": 3.99, "bare_electron_affinity_eV": 2.78}, "film": {"formula": "Cu2MgSiSe4", "space_group": "Pmn2_1", "lattice_lengths_A": [7.916, 6.763, 6.495], "face": "(010)", "cells_in_the_ending": 1, "outer_planes_before_relaxing": "Cu₂Se₂, MgSiSe at 1.1 Å, Se at 1.3 Å", "on_the_relaxed_bare_face": "each element's outermost atom lies at a depth of 0.0 Å for Se, 0.9 Å for Cu, 1.2 Å for Si and 1.4 Å for Mg", "note": "The lattice lengths are the unstrained crystal's, and the bare levels the strained film's.", "hse06_gap_eV": 2.12, "r2scan_rvv10_gap_without_spin_orbit_coupling_eV": 1.35, "spin_orbit_coupling_included": true, "bare_ionisation_energy_eV": 5.65, "bare_electron_affinity_eV": 3.53}, "fit": "2 cells of Cu₂MgSiSe₄(010) on 3 of CaZn₂As₂(10-11), with [10-1] along [1-10-1], in 97.1 Å² and 233 atoms; the film is strained by −1.1% and −4.5% in the plane and +2.8% along its normal", "values": {"valence_offset_eV": -1.31, "conduction_offset_eV": -0.41, "work_of_separation_J_per_m2": 0.42, "shortest_distance_across_A": 2.31, "interface_dipole_eV": 0.34, "alignment": "staggered (type II), with the lower conduction edge in Cu₂MgSiSe₄ and the higher valence edge in CaZn₂As₂"}, "standard_errors": {}, "definitions": {"valence_offset_eV": "The film's valence edge less the substrate's.", "conduction_offset_eV": "The film's conduction edge less the substrate's.", "work_of_separation_J_per_m2": "The energy to part the interface into two relaxed slabs, with the film still strained.", "shortest_distance_across_A": "The shortest distance between an atom of the substrate and one of the film.", "interface_dipole_eV": "How far joining raises the film's levels against the substrate's, from where a common vacuum level puts them."}, "search": ["the learned potential PET-MAD, with D3's dispersion, relaxed 32 placings, and has a work of separation of 0.47 J/m² for this one", "CaZn₂As₂ ends, before relaxing and in one cell of its face, in Zn, CaAs at 0.8 Å, As at 1.2 Å, Zn at 1.9 Å", "Cu₂MgSiSe₄ ends, before relaxing and in one cell of its face, in Cu₂Se₂, MgSiSe at 1.1 Å, Se at 1.3 Å"], "other_endings": [], "bonding": "shortest distance across 2.31 Å (Cu–As, the film's atom first); contacts within 1.17 times their covalent radii and 0.7 Å of both atoms' shortest: Cu–As 2.1 per nm² at 2.31–2.47 Å, Cu–Zn 1.0 per nm² at 2.54 Å, Se–Zn 2.1 per nm² at 2.63–2.66 Å, Se–Ca 2.1 per nm² at 3.04–3.20 Å", "structure": {"cell_A": [[-6.2, -7.829, 0.0], [6.2, -7.829, 0.0], [0.0, 0.0, 61.44]], "symbols": "Zn As Ca As Zn Zn As Ca As Zn Zn As Ca As Zn Zn As Ca As Zn Zn As Ca As Zn Zn As Ca As Zn Zn As Ca As Zn Zn As Ca As Zn Zn As Ca As Zn Zn As Ca As Zn Zn As Ca As Zn Zn As Ca As Zn Zn As Ca As Zn Zn As Ca As Zn Zn As Ca As Zn Zn As Ca As Zn Zn As Ca As Zn Zn As Ca As Zn Zn As Ca As Zn Zn As Ca As Zn Zn As Ca As Zn Se Se Cu Cu Se Si Mg Se Se Mg Si Se Cu Cu Se Se Se Se Cu Cu Se Si Mg Se Se Mg Si Se Cu Cu Se Se Se Se Cu Cu Se Si Mg Se Se Mg Si Se Cu Cu Se Se Se Se Cu Cu Se Si Mg Se Se Mg Si Se Cu Cu Se Se Se Se Cu Cu Se Si Mg Se Se Mg Si Se Cu Cu Se Se Se Se Cu Cu Se Si Mg Se Se Mg Si Se Cu Cu Se Se Se Se Cu Cu Se Si Mg Se Se Mg Si Se Cu Cu Se Se Se Se Cu Cu Se Si Mg Se Se Mg Si Se Cu Cu Se Se", "substrate_atoms": 105, "positions_from_the_learned_potential_A": [[-2.07, -5.39, 6.59], [-0.0, -4.12, 6.71], [4.12, -9.84, 7.03], [-2.08, -7.73, 7.15], [-0.01, -6.6, 8.06], [0.0, -3.77, 9.21], [4.13, -10.34, 9.94], [-0.0, -0.36, 10.18], [-0.0, -6.04, 10.46], [-2.07, -4.8, 11.13], [4.13, -9.93, 12.42], [0.0, -0.87, 13.13], [0.0, -6.55, 13.36], [-2.07, -4.4, 13.6], [0.0, -3.17, 14.31], [-0.0, -0.46, 15.6], [0.0, -7.06, 16.31], [-2.07, -4.91, 16.55], [-0.0, -2.76, 16.79], [4.13, -9.36, 17.49], [-0.0, -6.65, 18.79], [-2.07, -5.42, 19.49], [0.0, -3.27, 19.73], [4.13, -8.95, 19.97], [-2.07, -7.72, 20.68], [-2.07, -5.02, 21.97], [-0.02, -3.73, 22.64], [4.14, -9.46, 22.94], [-2.05, -7.34, 23.11], [0.0, -6.06, 23.77], [0.0, -3.27, 25.12], [4.12, -9.97, 26.28], [-2.06, -7.77, 26.12], [0.06, -5.66, 26.18], [-2.04, -4.58, 26.58], [2.06, -5.39, 6.59], [-2.07, -11.95, 6.71], [-4.14, -9.84, 7.03], [2.06, -7.73, 7.15], [4.13, -6.6, 8.06], [-2.07, -11.6, 9.21], [-4.14, -10.34, 9.94], [-2.07, -8.19, 10.18], [4.13, -6.04, 10.46], [2.07, -4.8, 11.13], [-4.13, -9.93, 12.42], [-2.07, -8.7, 13.13], [4.13, -6.55, 13.36], [2.07, -4.4, 13.6], [-2.07, -11.0, 14.31], [-2.07, -8.29, 15.6], [4.13, -7.06, 16.31], [2.07, -4.91, 16.55], [-2.07, -10.59, 16.79], [-4.13, -9.36, 17.49], [4.13, -6.65, 18.79], [2.07, -5.42, 19.49], [-2.07, -11.1, 19.73], [-4.13, -8.95, 19.97], [2.07, -7.72, 20.68], [2.07, -5.02, 21.97], [-2.07, -11.63, 22.67], [-4.14, -9.46, 22.91], [2.08, -7.32, 23.14], [4.15, -6.09, 23.88], [-2.06, -10.95, 25.05], [-4.13, -9.86, 25.86], [2.02, -7.8, 26.11], [4.22, -5.58, 26.35], [2.08, -4.33, 26.7], [-0.0, -13.22, 6.59], [2.06, -11.95, 6.71], [-0.01, -9.84, 7.03], [-0.01, -15.56, 7.15], [-4.14, -6.6, 8.06], [2.07, -11.6, 9.21], [-0.0, -10.34, 9.94], [2.06, -8.19, 10.18], [-4.14, -6.04, 10.46], [0.0, -12.63, 11.13], [-0.0, -9.93, 12.42], [2.07, -8.7, 13.13], [-4.13, -6.55, 13.36], [-0.0, -12.23, 13.6], [2.07, -11.0, 14.31], [2.07, -8.29, 15.6], [-4.13, -7.06, 16.31], [0.0, -12.74, 16.55], [2.07, -10.59, 16.79], [0.0, -9.36, 17.49], [-4.13, -6.65, 18.79], [0.0, -13.25, 19.49], [2.07, -11.1, 19.73], [-0.0, -8.95, 19.97], [0.0, -15.55, 20.68], [-0.0, -12.85, 21.97], [2.08, -11.56, 22.62], [0.01, -9.47, 22.92], [-0.01, -15.16, 23.16], [-4.12, -6.09, 23.71], [2.07, -11.1, 25.09], [-0.01, -9.88, 25.9], [-6.14, -7.79, 26.27], [-4.13, -5.66, 26.09], [0.12, -12.14, 26.82], [-1.76, -11.46, 54.85], [4.44, -7.84, 54.85], [0.33, -11.69, 53.9], [-5.87, -7.62, 53.91], [1.52, -9.65, 53.73], [-2.4, -9.65, 53.62], [4.07, -5.74, 53.42], [1.46, -13.57, 53.16], [-1.72, -9.65, 51.4], [0.84, -9.65, 51.26], [0.72, -13.56, 51.0], [-1.54, -13.56, 50.94], [-2.4, -3.69, 50.08], [-2.4, -7.78, 50.08], [1.46, -11.75, 49.88], [-4.74, -7.55, 49.88], [-1.64, -11.47, 47.78], [4.56, -7.84, 47.78], [0.7, -11.69, 47.57], [-5.5, -7.61, 47.57], [1.57, -9.65, 46.69], [-2.36, -9.65, 46.6], [3.96, -5.74, 46.43], [1.42, -13.57, 46.29], [-1.68, -9.65, 44.41], [0.86, -9.65, 44.27], [0.74, -13.56, 44.1], [-1.53, -13.56, 44.01], [-2.4, -3.69, 43.13], [-2.4, -7.78, 43.13], [1.46, -11.75, 42.93], [-4.74, -7.55, 42.92], [-1.64, -11.47, 40.82], [4.56, -7.84, 40.83], [0.7, -11.69, 40.62], [-5.5, -7.61, 40.62], [1.57, -9.65, 39.74], [-2.36, -9.65, 39.65], [3.96, -5.74, 39.48], [1.42, -13.57, 39.34], [-1.68, -9.65, 37.46], [0.86, -9.65, 37.32], [0.74, -13.56, 37.15], [-1.53, -13.56, 37.05], [-2.4, -3.69, 36.17], [-2.4, -7.78, 36.18], [1.46, -11.75, 35.97], [-4.74, -7.55, 35.97], [-1.64, -11.44, 33.87], [4.59, -7.86, 33.89], [0.69, -11.77, 33.67], [-5.48, -7.58, 33.65], [1.57, -9.68, 32.93], [-2.34, -9.6, 32.71], [3.81, -5.76, 32.7], [1.55, -13.57, 32.41], [-1.54, -9.51, 30.54], [1.08, -9.59, 30.49], [0.79, -13.57, 30.27], [-1.48, -13.68, 30.33], [3.71, -10.93, 28.56], [-2.52, -7.52, 29.79], [1.36, -11.71, 29.06], [-4.77, -7.6, 29.08], [-1.76, -3.63, 54.85], [-1.76, -7.84, 54.85], [0.33, -3.86, 53.9], [0.33, -7.62, 53.91], [-4.68, -9.65, 53.73], [3.8, -9.65, 53.62], [-2.13, -5.74, 53.42], [1.46, -5.74, 53.16], [4.48, -9.65, 51.4], [0.84, -1.82, 51.26], [0.72, -5.74, 51.0], [-1.54, -5.73, 50.94], [-2.4, -11.52, 50.08], [3.8, -7.78, 50.08], [1.46, -3.92, 49.88], [1.46, -7.55, 49.88], [-1.64, -3.64, 47.78], [-1.64, -7.84, 47.78], [0.7, -3.86, 47.57], [0.7, -7.61, 47.57], [-4.63, -9.65, 46.69], [3.84, -9.65, 46.6], [-2.24, -5.74, 46.43], [1.42, -5.74, 46.29], [4.52, -9.65, 44.41], [0.86, -1.82, 44.27], [0.74, -5.74, 44.1], [-1.53, -5.73, 44.01], [-2.4, -11.52, 43.13], [3.8, -7.78, 43.13], [1.46, -3.92, 42.93], [1.46, -7.55, 42.92], [-1.64, -3.64, 40.82], [-1.64, -7.84, 40.83], [0.7, -3.86, 40.62], [0.7, -7.61, 40.62], [-4.63, -9.65, 39.74], [3.84, -9.65, 39.65], [-2.24, -5.74, 39.48], [1.42, -5.74, 39.34], [4.52, -9.65, 37.46], [0.86, -1.82, 37.32], [0.74, -5.74, 37.15], [-1.53, -5.73, 37.05], [-2.4, -11.52, 36.17], [3.8, -7.78, 36.18], [1.46, -3.92, 35.97], [1.46, -7.55, 35.97], [-1.63, -3.65, 33.87], [-1.68, -7.76, 33.87], [0.72, -3.84, 33.66], [0.67, -7.62, 33.69], [-4.6, -9.64, 32.8], [3.82, -9.67, 32.71], [-2.08, -5.68, 32.38], [1.28, -5.75, 32.35], [4.31, -9.5, 30.5], [0.63, -1.76, 30.46], [0.71, -5.67, 30.12], [-1.54, -5.42, 29.85], [-2.42, -11.59, 29.98], [3.59, -6.54, 28.37], [1.59, -3.79, 29.17], [1.51, -7.51, 29.05]], "relaxed_positions_A": [[-2.07, -5.39, 6.59], [-0.0, -4.12, 6.71], [4.12, -9.84, 7.03], [-2.08, -7.73, 7.15], [-0.01, -6.6, 8.06], [0.0, -3.77, 9.21], [4.13, -10.34, 9.94], [-0.0, -0.36, 10.18], [-0.0, -6.04, 10.46], [-2.07, -4.8, 11.13], [4.13, -9.93, 12.42], [0.0, -0.87, 13.13], [0.0, -6.55, 13.36], [-2.07, -4.4, 13.6], [0.0, -3.17, 14.31], [0.0, -0.46, 15.6], [0.0, -7.06, 16.31], [-2.07, -4.91, 16.55], [0.0, -2.76, 16.79], [4.13, -9.36, 17.49], [0.0, -6.65, 18.79], [-2.07, -5.42, 19.49], [0.0, -3.27, 19.73], [4.13, -8.95, 19.97], [-2.07, -7.72, 20.68], [-2.07, -5.02, 21.97], [-0.02, -3.75, 22.67], [4.14, -9.45, 22.9], [-2.05, -7.33, 23.11], [-0.0, -6.07, 23.79], [0.01, -3.25, 25.15], [4.12, -9.95, 26.32], [-2.05, -7.76, 26.05], [0.05, -5.66, 26.21], [-2.03, -4.56, 26.58], [2.06, -5.39, 6.59], [-2.07, -11.95, 6.71], [-4.14, -9.84, 7.03], [2.06, -7.73, 7.15], [4.13, -6.6, 8.06], [-2.07, -11.6, 9.21], [-4.14, -10.34, 9.94], [-2.07, -8.19, 10.18], [4.13, -6.04, 10.46], [2.07, -4.8, 11.13], [-4.13, -9.93, 12.42], [-2.07, -8.7, 13.13], [4.13, -6.55, 13.36], [2.07, -4.4, 13.6], [-2.07, -11.0, 14.31], [-2.07, -8.29, 15.6], [4.13, -7.06, 16.31], [2.07, -4.91, 16.55], [-2.07, -10.59, 16.79], [-4.13, -9.36, 17.49], [4.13, -6.65, 18.79], [2.07, -5.42, 19.49], [-2.07, -11.1, 19.73], [-4.13, -8.95, 19.97], [2.07, -7.72, 20.68], [2.07, -5.02, 21.97], [-2.07, -11.64, 22.69], [-4.14, -9.46, 22.92], [2.08, -7.33, 23.15], [4.14, -6.1, 23.86], [-2.05, -10.95, 25.07], [-4.11, -9.86, 25.9], [2.03, -7.77, 26.1], [4.23, -5.59, 26.35], [2.08, -4.35, 26.69], [-0.0, -13.22, 6.59], [2.06, -11.95, 6.71], [-0.01, -9.84, 7.03], [-0.01, -15.56, 7.15], [-4.14, -6.6, 8.06], [2.07, -11.6, 9.21], [-0.0, -10.34, 9.94], [2.06, -8.19, 10.18], [-4.14, -6.04, 10.46], [0.0, -12.63, 11.13], [0.0, -9.93, 12.42], [2.07, -8.7, 13.13], [-4.13, -6.55, 13.36], [0.0, -12.23, 13.6], [2.07, -11.0, 14.31], [2.07, -8.29, 15.6], [-4.13, -7.06, 16.31], [0.0, -12.74, 16.55], [2.07, -10.59, 16.79], [0.0, -9.36, 17.49], [-4.13, -6.65, 18.79], [0.0, -13.25, 19.49], [2.07, -11.1, 19.73], [0.0, -8.95, 19.97], [0.0, -15.55, 20.68], [0.0, -12.85, 21.97], [2.08, -11.57, 22.65], [0.02, -9.47, 22.91], [-0.01, -15.16, 23.16], [-4.12, -6.08, 23.74], [2.08, -11.07, 25.11], [0.0, -9.87, 25.92], [-6.12, -7.77, 26.21], [-4.1, -5.66, 26.13], [0.12, -12.15, 26.77], [-1.78, -11.47, 54.92], [4.42, -7.85, 54.91], [0.31, -11.69, 53.97], [-5.89, -7.62, 53.97], [1.5, -9.66, 53.79], [-2.42, -9.66, 53.69], [4.05, -5.74, 53.48], [1.44, -13.57, 53.23], [-1.74, -9.65, 51.47], [0.82, -9.65, 51.32], [0.7, -13.57, 51.07], [-1.56, -13.57, 51.0], [-2.42, -3.7, 50.14], [-2.42, -7.78, 50.15], [1.44, -11.75, 49.94], [-4.76, -7.56, 49.94], [-1.66, -11.47, 47.84], [4.54, -7.84, 47.84], [0.68, -11.7, 47.64], [-5.52, -7.62, 47.64], [1.55, -9.66, 46.76], [-2.38, -9.66, 46.67], [3.94, -5.74, 46.5], [1.4, -13.57, 46.36], [-1.7, -9.66, 44.48], [0.84, -9.65, 44.34], [0.72, -13.57, 44.16], [-1.55, -13.57, 44.07], [-2.42, -3.7, 43.19], [-2.42, -7.78, 43.2], [1.44, -11.75, 42.99], [-4.76, -7.56, 42.99], [-1.66, -11.47, 40.89], [4.54, -7.84, 40.89], [0.68, -11.7, 40.69], [-5.52, -7.62, 40.69], [1.55, -9.66, 39.81], [-2.38, -9.66, 39.71], [3.94, -5.74, 39.54], [1.4, -13.57, 39.4], [-1.7, -9.66, 37.53], [0.84, -9.65, 37.38], [0.72, -13.57, 37.21], [-1.55, -13.57, 37.12], [-2.42, -3.7, 36.24], [-2.42, -7.78, 36.24], [1.44, -11.75, 36.04], [-4.76, -7.56, 36.04], [-1.65, -11.46, 33.94], [4.56, -7.86, 33.96], [0.68, -11.76, 33.74], [-5.5, -7.61, 33.72], [1.55, -9.68, 32.97], [-2.36, -9.62, 32.78], [3.77, -5.76, 32.75], [1.51, -13.58, 32.47], [-1.57, -9.54, 30.61], [1.06, -9.58, 30.5], [0.78, -13.54, 30.31], [-1.49, -13.68, 30.4], [3.66, -10.87, 28.56], [-2.56, -7.54, 29.88], [1.35, -11.7, 29.09], [-4.79, -7.57, 29.11], [-1.78, -3.64, 54.92], [-1.78, -7.85, 54.91], [0.31, -3.87, 53.97], [0.32, -7.62, 53.97], [-4.7, -9.66, 53.79], [3.78, -9.66, 53.69], [-2.15, -5.74, 53.48], [1.44, -5.74, 53.23], [4.46, -9.65, 51.47], [0.82, -1.82, 51.32], [0.7, -5.74, 51.07], [-1.56, -5.74, 51.0], [-2.42, -11.53, 50.14], [3.79, -7.78, 50.15], [1.44, -3.92, 49.94], [1.44, -7.56, 49.94], [-1.66, -3.64, 47.84], [-1.66, -7.84, 47.84], [0.68, -3.87, 47.64], [0.68, -7.62, 47.64], [-4.65, -9.66, 46.76], [3.82, -9.66, 46.67], [-2.26, -5.74, 46.5], [1.4, -5.74, 46.36], [4.5, -9.66, 44.48], [0.84, -1.82, 44.34], [0.72, -5.74, 44.16], [-1.55, -5.74, 44.07], [-2.42, -11.53, 43.19], [3.79, -7.78, 43.2], [1.44, -3.92, 42.99], [1.44, -7.56, 42.99], [-1.66, -3.64, 40.89], [-1.66, -7.84, 40.89], [0.68, -3.87, 40.69], [0.68, -7.62, 40.69], [-4.65, -9.66, 39.81], [3.82, -9.66, 39.71], [-2.26, -5.74, 39.54], [1.4, -5.74, 39.4], [4.5, -9.66, 37.53], [0.84, -1.82, 37.38], [0.72, -5.74, 37.21], [-1.55, -5.74, 37.12], [-2.42, -11.53, 36.24], [3.79, -7.78, 36.24], [1.44, -3.92, 36.04], [1.44, -7.56, 36.04], [-1.65, -3.65, 33.95], [-1.69, -7.78, 33.94], [0.69, -3.85, 33.73], [0.65, -7.65, 33.76], [-4.63, -9.66, 32.85], [3.81, -9.68, 32.77], [-2.11, -5.69, 32.45], [1.23, -5.76, 32.41], [4.31, -9.52, 30.56], [0.63, -1.75, 30.49], [0.67, -5.68, 30.17], [-1.58, -5.43, 29.92], [-2.47, -11.62, 29.96], [3.54, -6.37, 28.42], [1.53, -3.79, 29.19], [1.52, -7.49, 29.08]], "largest_force_eV_per_A": 0.016}, "notes_on_the_results": {"warnings": ["The joined cell has rearranged, moving an atom of Cu in Cu₂MgSiSe₄ by 1.7 Å, and another search could end elsewhere."]}, "run_times": ["structure search with the learned potential PET-MAD and D3 (233 atoms): 478 s on 16 vCPUs (AMD EPYC).", "r²SCAN+rVV10 potentials and edges of a bulk crystal in our DFT code, 2 runs (5 to 16 atoms): 8 to 14 s each on 16 vCPUs (AMD EPYC, Intel Xeon).", "HSE06 band edges of a bulk crystal in our DFT code, 2 runs (5 to 16 atoms): 12 s each on 16 vCPUs (Intel Xeon).", "r²SCAN+rVV10 relaxation of a slab in our DFT code, 3 runs (105 to 233 atoms): 216 to 2,185 s each on 16 vCPUs (Intel Xeon).", "r²SCAN+rVV10 single point of a slab in our DFT code, 3 runs (105 to 233 atoms): 118 to 438 s each on 16 vCPUs (AMD EPYC, Intel Xeon)."]}